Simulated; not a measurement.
{"formula": "PtAu2F8", "space_group": "P2_1/c", "property": "effective masses", "method": {"name": "r²SCAN without spin–orbit coupling or phonons, as the bare bands' conductivity masses, averaged over each edge's carriers at 300 K", "program": "The DFT code and BoltzTraP2 26.3.1"}, "notes": ["A carrier's mass is the harmonic mean over directions.", "The distance to the next band is the least at one k-point, among the states within 0.1 eV of the edge.", "A density-of-states mass is that of one band with both spins which would hold as many carriers.", "Spin–orbit coupling on its heavy atoms can change the masses markedly.", "The moments are held in their order, which a real crystal may have lost at 300 K. Another order, even of nearly the same energy, can halve or double a heavy mass.", "Coordinates of k are in the reciprocal axes of the conventional cell.", "The remaining notes are on the crystal's structure and ground state.", "With spin–orbit coupling a gap in r²SCAN is usually too narrow, so it needn't be nearer the real one than the gap without.", "r²SCAN can choose the wrong magnetic order, or give one to a crystal that really has none."], "caution": "Some of these results are doubtful; see the notes after them.", "values": {"electron_mass_mₑ": 3.2, "electron_masses_by_direction_mₑ": {"along b": 2.1, "at 11° from the normal to the ab plane": 2.8, "at 11° from a": 9.4}, "electron_density_of_states_mass_mₑ": 2.1, "effective_density_of_conduction_states_at_300_K_per_cm3": 7.5e+19, "conduction_bottom_at": "zone-boundary point k = (0.5, 0, 0)", "distance_to_the_next_conduction_band_of_its_spin_eV": 0.11, "distance_to_the_conduction_bottom_of_the_other_spin_eV": 1.0, "hole_mass_mₑ": 6.8, "hole_masses_by_direction_mₑ": {"at 4° from the normal to the bc plane": 4.8, "at 4° from c": 6.6, "along b": 13}, "hole_density_of_states_mass_mₑ": 7.8, "effective_density_of_valence_states_at_300_K_per_cm3": 5.5e+20, "valence_top_at": "near k = (0.18, 0, −0.13)", "distance_to_the_next_valence_band_of_its_spin_eV": 0.0, "distance_to_the_valence_top_of_the_other_spin_eV": 0.24}, "structure": {"cell": {"a": 4.736, "b": 11.649, "c": 7.131, "beta": 130.16}, "sites": [["Pt", "2a", 0, 0, 0], ["Au", "4e", 0.2643, 0.187, 0.5204], ["F", "4e", 0.0868, 0.5992, 0.3199], ["F", "4e", 0.0838, 0.1292, 0.8664], ["F", "4e", 0.4235, 0.7271, 0.1622], ["F", "4e", 0.5168, 0.5165, 0.794]], "relaxed_in": "r²SCAN", "starting_structure": "a guess, made by putting other elements into another crystal's structure, and relaxing or resizing it with learned potentials"}, "ground_state": {"method": "r²SCAN", "program": "dft", "energy_above_hull_meV_per_atom": 56, "magnetic_order": "ferromagnetic"}, "notes_on_the_results": {"notes": ["The gap of these bands, 0.73 eV, is well under HSE06's, 2.15, so their edges may be other states than the real ones, or have other shapes.", "The remaining notes are on the crystal's structure and ground state.", "Without a U, the gap in r²SCAN of a compound with moments on an open d shell can be several times too narrow."], "on_the_method": {"known_error": "We have no test on magnets or on bands as narrow as its electrons' and holes', whose masses depend strongly on the functional, and whose real carriers often hop as small polarons."}}, "run_times": {"this_property": ["r²SCAN single point with band energies, 7 runs (22 atoms, 120 k-points, spin-polarised): from 32 s (bands at 257 k-points) to 2.8 min (bands at 320 k-points) on 16 vCPUs, summing to 10 min.", "BoltzTraP2, band interpolation and Boltzmann transport (22 atoms, 12 bands, 685 irreducible k-points): 32 s on 4 vCPUs (AMD EPYC).", "Together these used 2.8 vCPU-hours."]}}